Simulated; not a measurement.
{"material": "Pnma Ba₅P₄(001) on P-4m2 InGaP₂(112) [zincblende (110)]", "family": "junctions of semiconductors and insulators", "design": {"substrate": "InGaP2", "film": "Ba5P4", "fit": 1}, "method": "Our DFT code. r²SCAN+rVV10 with PAW at 480 eV and a dipole correction, on two stoichiometric slabs that meet at one interface, in vacuum. A metal's slab is about 12 Å thick, and another's about 18 to 22 Å, or less in the densest crystals. The learned potential PET-MAD, with D3, thins the strained film, relaxes each slab's far face, and searches the placings of a few stored endings. It moves a magnetic metal, and some other magnets, only as a whole, and those thin as a usual metal does. For up to three pairs of endings, DFT then relaxes up to 6 Å on each side of the interface, with the rest of the film rigid, and the same atoms of each slab alone. The values are those of the pair with the highest work of separation less the cost of its two cuts, which is the potential's less what the bare slabs gain in DFT. Band edges are the unstrained bulk crystals' in HSE06, plus spin–orbit shifts from r²SCAN in VASP where an element is as heavy as Cu (in a magnet, only with Se, Br, Te or I). They are lined up by the atoms' potentials in each slab's middle, and followed to the interface along any field there. Where a metal's carriers enter r²SCAN's own bands, they are read just behind the relaxed atoms. The crystals were relaxed once beforehand in VASP's r²SCAN+rVV10, and PET-MAD ranked their faces.", "check_against_measurements": {"summary": "The valence offsets were compared with published measurements on 103 pairs, whatever face was measured, and the conduction offsets on 40, many of them derived from measured gaps. They were 0.91 and 0.93 eV off (root mean square). Half of the valence offsets were within 0.38 eV, but 19 missed by over 1 eV, and the worst by 3.9 eV. Sorted afterwards, those with a face that is said to be made neutral by a partly filled plane, or with a warning of a field, did no better than predicting no change, and those with a gap of over 6 eV were about 1.2 eV off. The work and the dipole are unchecked. About a fifth of the library was added after this comparison: most of its magnets, ordered alloys and semimetals, every crystal of over 24 atoms, and those with Pr, Nd or a noble gas.", "properties": {"valence offset": {"bar": "missed, with a mean error in a change of 0.92 eV, against a bar of 0.35 and 1.76 for predicting no change", "least_change_taken_as_resolved": "0.95 eV"}, "conduction offset": {"bar": "missed, with a mean error in a change of 0.70 eV, against a bar of 0.35 and 1.42 for predicting no change", "least_change_taken_as_resolved": "0.95 eV"}}}, "no_result": "The band edges of bulk Ba₅P₄ couldn't be calculated, so no DFT was run on the interface. The electrons did not reach self-consistency.", "run_times": ["r²SCAN+rVV10 potentials and edges of a bulk crystal in our DFT code, 2 runs (4 to 36 atoms): 5 to 35 s each on 16 vCPUs (AMD EPYC, Intel Xeon).", "HSE06 band edges of a bulk crystal in our DFT code (4 atoms): 8 s on 16 vCPUs (AMD EPYC).", "HSE06 band edges of a bulk crystal in our DFT code (36 atoms): 22 s on 60 vCPUs (AMD EPYC).", "structure search with the learned potential PET-MAD and D3 (240 atoms): 840 s on 16 vCPUs (AMD EPYC)."]}